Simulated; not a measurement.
{"formula": "PbRuF7", "space_group": "P-1", "property": "magnetic ordering temperature, exchange couplings and magnons", "method": {"name": "r²SCAN+rVV10 fit to collinear orders' energies, with a classical Monte Carlo", "program": "The DFT code and UppASD 6.0.2", "known_error": "On insulators in our tests, it came within a quarter of the measured ordering temperature for 8 of 17, and was mostly too high."}, "notes": ["These values belong to the calculated collinear order, which may well not be the real one, and another order would have others.", "The couplings are from the energies of collinear orders, with the relaxed crystal held. 26 runs were made, in cells of up to 36 atoms. The k-meshes have 20 to 45 points.", "The model leaves out anisotropy, which can hold a collinear order against a small gain.", "The Curie–Weiss temperature is much rougher than an ordering temperature, and can have the wrong sign where couplings compete.", "A coupling's neighbours are the number of such pairs that an atom of its first site has, on average.", "With the same couplings, quantum spins S would have mean-field and Curie–Weiss temperatures (S + 1)/S times as large as these classical ones.", "The values leave out spin–orbit coupling.", "The remaining notes are on the crystal's structure and ground state.", "Without a U, the gap in r²SCAN+rVV10 of a compound with moments on an open d shell can be several times too narrow.", "The magnetic orders were compared without spin–orbit coupling, which is strong on Ru, and can change which is lowest.", "r²SCAN+rVV10 can choose the wrong magnetic order, or give one to a crystal that really has none."], "caution": "Some of these results are doubtful; see the notes after them.", "values": {"neel_temperature_K": null, "mean_field_temperature_K": null, "curie_weiss_temperature_K": -13, "model_keeps_the_order": false, "magnon_bandwidth_meV": null, "mean_spins_with_what_they_induce_μB": {"Ru": 3.0}, "chief_couplings": [{"pair": "Ru–Ru", "distance_Å": 4.65, "neighbours": 2, "spins": "opposed", "J_meV": -0.42}, {"pair": "Ru–Ru", "distance_Å": 4.78, "neighbours": 1, "spins": "opposed", "J_meV": -0.73}, {"pair": "Ru–Ru", "distance_Å": 4.81, "neighbours": 1, "spins": "opposed", "J_meV": -0.48}, {"pair": "Ru–Ru", "distance_Å": 4.81, "neighbours": 1, "spins": "opposed", "J_meV": -0.46}, {"pair": "Ru–Ru", "distance_Å": 4.83, "neighbours": 1, "spins": "parallel", "J_meV": -0.37}, {"pair": "Ru–Ru", "distance_Å": 6.13, "neighbours": 1, "spins": "parallel", "J_meV": -0.08}, {"pair": "Ru–Ru", "distance_Å": 7.3, "neighbours": 2, "spins": "parallel", "J_meV": -0.01}, {"pair": "Ru–Ru", "distance_Å": 7.37, "neighbours": 1, "spins": "opposed", "J_meV": -0.03}, {"pair": "Ru–Ru", "distance_Å": 7.43, "neighbours": 1, "spins": "parallel", "J_meV": -0.03}, {"pair": "Ru–Ru", "distance_Å": 7.46, "neighbours": 2, "spins": "parallel", "J_meV": -0.06}, {"pair": "Ru–Ru", "distance_Å": 7.92, "neighbours": 2, "spins": "opposed", "J_meV": -0.01}, {"pair": "Ru–Ru", "distance_Å": 8.62, "neighbours": 2, "spins": "opposed", "J_meV": -0.05}, {"pair": "Ru–Ru", "distance_Å": 8.84, "neighbours": 2, "spins": "parallel", "J_meV": 0.0}]}, "structure": {"cell": {"a": 4.646, "b": 7.303, "c": 7.463, "alpha": 106.45, "beta": 102.13, "gamma": 90.54}, "sites": [["Pb", "2i", 0.1702, 0.3517, 0.2925], ["Ru", "2i", 0.3509, 0.1848, 0.7831], ["F", "2i", 0.0519, 0.0573, 0.842], ["F", "2i", 0.1128, 0.1848, 0.5464], ["F", "2i", 0.2107, 0.4186, 0.8998], ["F", "2i", 0.2815, 0.5661, 0.5922], ["F", "2i", 0.3474, 0.685, 0.2735], ["F", "2i", 0.4153, 0.803, 0.9774], ["F", "2i", 0.484, 0.9501, 0.6707]], "relaxed_in": "r²SCAN+rVV10", "starting_structure": "a guess, made by putting other elements into another crystal's structure, and relaxing or resizing it with learned potentials"}, "ground_state": {"method": "r²SCAN+rVV10", "program": "dft", "energy_above_hull_meV_per_atom": 0, "magnetic_order": "antiferromagnetic"}, "notes_on_the_results": {"notes": ["They are fitted to E = −Σ J e·e over pairs of unit vectors, so a positive J favours parallel spins. There are 15 couplings, out to 9.2 Å, which take in those of longer bonds. Of the couplings, 2 are too small to tell from none, and taken as none. The fit has no separate term for 5 bonds within that reach, the shortest at 7.13 Å, so their couplings are either missing or taken in by others. The fit misses the energies by 0.00 meV per spin, where those energies span 2.7 meV per spin.", "All of one atom's couplings add up to: Ru +2.05 meV. In such a sum each counts as positive where it favours this order. In the model, parallel spins lie 2.7 meV per spin above this order, with the structure held.", "Cooled in UppASD, the model ends in a spiral or canted state, 0.04 meV per spin below this order. That gain is 3.5% of the cooled state's energy. In that state the Ru–Ru pairs at 4.81 Å that are opposed in this order have a mean cosine of −0.61, and the Ru–Ru pairs at 4.83 Å that are parallel in this order have a mean cosine of −0.22.", "In a classical Monte Carlo (UppASD) the cooled state orders at 4.3 K, against 8.2 K in mean field. Since that state isn't the collinear order that was calculated, neither of its temperatures is given as a value."]}, "run_times": {"this_property": ["r²SCAN+rVV10 single point, 26 runs (spin-polarised): from 6 s (36 atoms, 24 k-points) to 53 s (36 atoms, 3×3×3 k-mesh) on 16 vCPUs, summing to 7.3 min.", "UppASD, classical Heisenberg Monte Carlo temperature scan with the model's ground state (4 spins and 38 couplings per cell, supercells of some thousands of spins): 46 s on 16 vCPUs (AMD EPYC).", "Together these used 2.2 vCPU-hours."]}}